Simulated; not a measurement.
{"film": "amorphous In–Ga oxide (In:Ga = 1:2)", "defect": "one H in an oxygen vacancy", "series": "Single H atoms in oxygen vacancies in amorphous In–Ga oxide (In:Ga = 1:2), from site to site", "method": "Plane-wave PAW DFT in our DFT code, at the one k-point (¼, ¼, ¼) and at the film's own fixed lattice. r²SCAN found the structures, with the middle of a smooth cutoff at 330 eV in the searches and then at 540 eV. HSE06, DD-PBE0 and HISS are single points at those structures, at 510 eV. DD-PBE0 has 1/ε∞ = 0.284 of exact exchange, by the film's calculated ε∞, and HISS is a double range-separated hybrid. An even number of electrons was relaxed without spin, and then tested for a lower magnetic state in r²SCAN, but in the hybrids only at saddles with a narrow gap. \"HSE06, relaxed\" is no single point, but has each structure converged again in HSE06. At each charge DFT relaxed starting structures about the site, and for a full shell that stayed there a learned potential proposed more. The lowest form at the site was taken, which needn't be the lowest in the cell. Where hops were searched, it then settled, step by step, into any lower minimum that it reaches with its electrons kept, either over less than 0.2 eV or, if that minimum is no hop away, by a way no higher than its lowest hop. Values are for the settled form unless they say otherwise. Only forms with the H on metal were searched, and a hydroxyl beside trapped electrons may lie lower. Further electrons count as the defect's if a metal within 4.2 Å of the H has a good share of them, so their trap may be a new bond beside it. Some starts at −1 moved metals or an O by 1 to 3 Å to make room for one, and how fast such a form arises is unknown. The learned potential followed up only the first round of those starts, and only where that gave a new or lower form. A hop moves an O or H by over 1.5 Å to another site, or changes what an H is bonded to. It keeps any trapped electrons at every minimum and saddle on its way, and in r²SCAN has a barrier back of at least 0.15 eV. Its barrier is r²SCAN's highest saddle over the start, with no zero-point energy or correction for images. Where it has several, those within 0.1 eV of that one were tested too, and some lower ones, as where its prefactor is large. Its rate adds the waiting time over any of them that lengthens the wait by a quarter or more in some method. An untested one may still be the slowest. A rate is along that one way, and counts no time in any minimum but the start. A hop's end may fall further. A single hop may be undone, so these aren't the activation energies of diffusion. Climbing-image nudged elastic bands (NEBs) ran towards the likeliest neighbouring minima. A saddle was sought at each hump, and any that converged was relaxed down both sides, until saddles, or NEBs with no hump, joined the two ends, or a few rounds had run. The lowest hops found are given, with each sort of end in turn. Rates are from harmonic transition-state theory with quantum modes and no thermal expansion, times Skodje and Truhlar's tunnelling factor for a parabolic barrier. A prefactor is one saddle's rate divided by exp(−barrier/kT), so it includes the zero-point energy, which the barrier leaves out. Every method's rate has r²SCAN's prefactor, in which any other mode within 15 cm⁻¹ of zero counts as 15. The modes are the whole cell's, at the lower cutoff. Structures and charges are r²SCAN's. In, Ga and Zn count as bonded to O within 2.65, 2.35 and 2.5 Å, and to H within 2.45, 2.2 and 2.25. A bond to O is broken or made if it passes that by 0.15 Å on both sides. Coordinates are in Å from the O, the vacant site, the H or the middle of two H.", "film's_making": "The film is modelled by 8 cubic, periodic and stoichiometric cells of 180 atoms, with no surface and no hydrogen of their own. A learned potential cooled each from a melt, at 10 K/ps from 1,900 to 700 K, at no pressure. r²SCAN relaxed the cells to zero pressure, though a cube keeps a shear stress of about 1 GPa, and aged them: it put a vacancy (neutral, and +2) or a proton at each O, or a hydride beside each metal atom, relaxed, undid that and relaxed again, and kept any form that was over 0.04 eV lower with no O–O or metal–metal bond. A wider search can still find lower ones. A sputtered or ALD film isn't made so, and its structure may differ.", "known_errors": "At 34 sites r²SCAN's search was repeated with twice the effort and another seed. Of their 50 lowest barriers, 37 stayed within 0.05 eV. The rest moved by a median of 24%, and three several-fold, mostly as the defect began in another form. At the full cutoff and with opposite finite differences, 12 hops' r²SCAN prefactors moved by 0.08 of a decade (root mean square; 20%), but the harmonic approximation itself wasn't tested. Converged again in cells eight times as large, in r²SCAN at the lower cutoff, 61 barriers moved by 0.10 eV (root mean square; 12% of their mean), and most where the defect rearranges the film widely. Nine more had saddles whose filled level lay over r²SCAN's conduction edge or within 0.3 eV of it, and at least four of those ionised. Even with their electrons kept at the defect, the nine fell by 25% on average (17% in HSE06 at those structures), and two by over 75%. At the same structures, 31 r²SCAN barriers differed in VASP by 0.05 eV (root mean square; 6%). Against the RPA at the same structures, 36 barriers of defects with H were on average 12% lower in r²SCAN, and 7 to 8% in HSE06 and DD-PBE0, while HISS's scattered by 12%. For 24 of bare vacancies, the root mean square difference was 5% in HSE06 and DD-PBE0, 10% in r²SCAN and 14% in HISS.", "lab_check": "We found no measured barrier or rate that is known to be this defect's, so these values are unchecked. Models of films' anneals and transistors' drift that were built on like calculations have missed their tests against measurements.", "cell": {"atoms": "In24 Ga48 O108", "side_Å": 13.1, "film's_density_g/cm³": 5.82}, "site": "cell 2, site 164 (In2Ga), an O that was chosen at random, apart from its cell's others", "charges": [{"charge": "+1", "start": {"vacant_O_site_in_the_perfect_film": {"its_metals_(and_how_many_O_each_has)": "Ga at 1.84 Å (4 O), In at 2.11 Å (5 O), In at 2.19 Å (6 O)", "Bader_charge_e": -1.29, "electron's_potential_energy_over_the_mean_at_O_eV": -0.01}, "hydrogen_is": "H on metal", "hydrogen": [{"nearest_O_Å": 2.609, "its_metals": "Ga at 1.66 Å (3 O), In at 1.97 Å (5 O)", "Bader_charge_e": -0.47}]}, "search": "50 relaxations at neighbouring places, 43 NEBs and 57 saddles", "hops": [{"hop": "from H on metal to a hydroxyl", "saddles_on_the_way": 1, "H_moves_Å": [2.0], "film's_change": {"furthest_move": "In by 0.59 Å", "move_over_0.5_Å": "1 In", "bonds_broken": "1 In–O", "bonds_made": "1 In–O"}, "saddle": {"its_unstable_mode_moves_most": "H", "hydrogen": [{"nearest_O_Å": 1.48, "its_metals": "Ga at 2.12 Å (3 O), In at 2.15 Å (4 O)", "Bader_charge_e": -0.05}], "atoms_within_3.5_Å_of_the_moving_H_xyz": "H 0.00 0.00 0.00; O -1.29 0.72 -0.12; Ga 2.03 -0.37 0.51; In -0.29 -2.05 -0.58; In -0.18 2.57 0.02; O 1.69 -0.38 2.34; O -2.15 -1.60 -1.40; Ga -2.41 1.10 1.50; O -0.66 0.03 -2.99; Ga -2.36 0.24 -1.96; O -1.49 -0.12 2.69; O -0.85 2.32 2.08; O -1.02 -2.83 1.19; Ga 0.93 0.86 -3.09; O 0.49 2.46 -2.20; O 2.49 0.08 -2.38", "imaginary_wavenumber_cm⁻¹": 1361}, "end": {"hydrogen_is": "a hydroxyl", "hydrogen": [{"nearest_O_Å": 0.973, "next_O_Å": 2.4, "between_those_O_Å": 2.84, "nearest_O's_metals": "Ga at 2.01 Å (5 O), In at 2.24 Å (5 O), Ga at 2.26 Å (6 O)", "Bader_charge_e": 0.54}], "trapped_electrons": {"of_the_highest_filled_level": "Ga with 3 O has 22% (and gains 0.70 e), In with 4 O has 15% (and gains 0.48 e)", "closest_of_those_metals": "Ga–In at 2.84 Å, against 3.38 in the perfect film"}}, "end_over_the_start_eV": {"r²SCAN": 0.05, "HSE06": -0.04, "DD-PBE0": -0.03, "HISS": 0.04, "HSE06, relaxed": -0.04}, "barrier_eV": {"r²SCAN": 1.15, "HSE06": 1.18, "DD-PBE0": 1.22, "HISS": 1.39, "HSE06, relaxed": 1.18}, "barrier's_range_across_methods": {"eV": 0.24, "percent_of_their_mean": 19}, "zero-point_change_eV": -0.08, "rates": {"100 °C": {"prefactor_THz": 540.0, "log10_of_the_rate_per_second": {"r²SCAN": -0.8, "HSE06": -1.2, "DD-PBE0": -1.8, "HISS": -4.0, "HSE06, relaxed": -1.2}, "range_in_decades": 3.2, "H's_rate_over_D's": 5.4}, "250 °C": {"prefactor_THz": 130.0, "log10_of_the_rate_per_second": {"r²SCAN": 3.0, "HSE06": 2.7, "DD-PBE0": 2.3, "HISS": 0.8, "HSE06, relaxed": 2.8}, "range_in_decades": 2.3, "H's_rate_over_D's": 2.5}, "400 °C": {"prefactor_THz": 83.0, "log10_of_the_rate_per_second": {"r²SCAN": 5.3, "HSE06": 5.1, "DD-PBE0": 4.8, "HISS": 3.5, "HSE06, relaxed": 5.1}, "range_in_decades": 1.8, "H's_rate_over_D's": 1.9}}}, {"hop": "from H on metal to a hydroxyl", "saddles_on_the_way": 3, "H_moves_Å": [2.9], "film's_change": {"furthest_move": "O by 1.75 Å", "move_over_0.5_Å": "3 O, 1 In and 1 Ga", "bonds_broken": "2 In–O and 1 Ga–O", "bonds_made": "2 In–O"}, "saddle": {"its_unstable_mode_moves_most": "H", "hydrogen": [{"nearest_O_Å": 1.475, "its_metals": "Ga at 1.97 Å (3 O), In at 2.00 Å (4 O)", "Bader_charge_e": -0.05}], "atoms_within_3.5_Å_of_the_moving_H_xyz": "H 0.00 0.00 0.00; O 0.35 -1.42 0.19; Ga 1.00 1.61 0.57; In -1.80 0.88 0.08; O 2.31 0.46 -0.25; O -2.04 -0.91 1.14; Ga -0.62 -1.75 1.85; Ga 1.89 0.39 -2.09; In 2.35 -1.46 0.94; O 0.82 1.61 2.40; O 0.46 -0.36 -2.97; O 1.02 -1.39 2.75; In 0.51 -2.96 -1.28", "imaginary_wavenumber_cm⁻¹": 1224}, "end": {"hydrogen_is": "a hydroxyl", "hydrogen": [{"nearest_O_Å": 0.968, "next_O_Å": 2.22, "between_those_O_Å": 2.59, "nearest_O's_metals": "Ga at 2.08 Å (5 O), In at 2.19 Å (5 O), In at 2.20 Å (5 O)", "Bader_charge_e": 0.57}], "trapped_electrons": {"of_the_highest_filled_level": "In with 4 O has 19% (and gains 0.66 e), Ga with 3 O has 18% (and gains 0.56 e)", "closest_of_those_metals": "In–Ga at 2.65 Å, against 3.38 in the perfect film"}}, "end_over_the_start_eV": {"r²SCAN": 0.02, "HSE06": -0.09, "DD-PBE0": -0.12, "HISS": -0.12, "HSE06, relaxed": -0.08}, "barrier_eV": {"r²SCAN": 1.16, "HSE06": 1.17, "DD-PBE0": 1.18, "HISS": 1.28, "HSE06, relaxed": 1.18}, "barrier's_range_across_methods": {"eV": 0.13, "percent_of_their_mean": 11}, "zero-point_change_eV": -0.03, "rates": {"100 °C": {"prefactor_THz": 16.0, "log10_of_the_rate_per_second": {"r²SCAN": -2.4, "HSE06": -2.6, "DD-PBE0": -2.7, "HISS": -4.1, "HSE06, relaxed": -2.7}, "range_in_decades": 1.7, "H's_rate_over_D's": 3.5}, "250 °C": {"prefactor_THz": 7.0, "log10_of_the_rate_per_second": {"r²SCAN": 1.7, "HSE06": 1.6, "DD-PBE0": 1.5, "HISS": 0.5, "HSE06, relaxed": 1.5}, "range_in_decades": 1.2, "H's_rate_over_D's": 2.1}, "400 °C": {"prefactor_THz": 5.2, "log10_of_the_rate_per_second": {"r²SCAN": 4.1, "HSE06": 4.0, "DD-PBE0": 3.9, "HISS": 3.1, "HSE06, relaxed": 3.9}, "range_in_decades": 1.0, "H's_rate_over_D's": 1.8}}}, {"hop": "the O about the H rearrange", "saddles_on_the_way": 2, "H_moves_Å": [0.72], "film's_change": {"furthest_move": "O by 2.25 Å", "move_over_0.5_Å": "2 O, 1 In and 1 Ga", "bonds_broken": "2 In–O and 1 Ga–O", "bonds_made": "2 In–O and 2 Ga–O"}, "saddle": {"its_unstable_mode_moves_most": "O", "hydrogen": [{"nearest_O_Å": 2.639, "its_metals": "Ga at 1.74 Å (3 O), In at 1.86 Å (3 O)", "Bader_charge_e": -0.45}], "moving_O's_metals": "In at 1.95 Å (5 O), In at 1.99 Å (6 O)", "atoms_within_3.5_Å_of_the_moving_O_xyz": "O 0.00 0.00 0.00; In -0.63 0.38 -1.81; In -0.20 -1.09 1.65; O 1.56 0.67 2.24; O 1.44 1.44 -1.96; O 1.28 -2.56 0.64; O -2.09 -1.89 0.89; O -2.15 -1.33 -1.91; H 0.40 -2.52 -1.96; O -0.81 3.10 0.46; Ga 1.87 -2.43 -1.05; O -0.98 0.19 3.33", "imaginary_wavenumber_cm⁻¹": 112}, "end": {"hydrogen_is": "H on metal", "hydrogen": [{"nearest_O_Å": 2.378, "its_metals": "In at 1.75 Å (3 O), Ga at 1.92 Å (4 O)", "Bader_charge_e": -0.4}]}, "end_over_the_start_eV": {"r²SCAN": 0.75, "HSE06": 0.65, "DD-PBE0": 0.62, "HISS": 0.57, "HSE06, relaxed": 0.65}, "barrier_eV": {"r²SCAN": 1.39, "HSE06": 1.28, "DD-PBE0": 1.24, "HISS": 1.1, "HSE06, relaxed": 1.27}, "barrier's_range_across_methods": {"eV": 0.29, "percent_of_their_mean": 23}, "zero-point_change_eV": 0.05, "rates": {"100 °C": {"prefactor_THz": 1.0, "log10_of_the_rate_per_second": {"r²SCAN": -6.8, "HSE06": -5.3, "DD-PBE0": -4.7, "HISS": -2.9, "HSE06, relaxed": -5.2}, "range_in_decades": 3.9, "H's_rate_over_D's": 1.1}, "250 °C": {"prefactor_THz": 1.4, "log10_of_the_rate_per_second": {"r²SCAN": -1.3, "HSE06": -0.2, "DD-PBE0": 0.2, "HISS": 1.5, "HSE06, relaxed": -0.1}, "range_in_decades": 2.8, "H's_rate_over_D's": 1.0}, "400 °C": {"prefactor_THz": 1.7, "log10_of_the_rate_per_second": {"r²SCAN": 1.8, "HSE06": 2.7, "DD-PBE0": 3.0, "HISS": 4.0, "HSE06, relaxed": 2.7}, "range_in_decades": 2.2, "H's_rate_over_D's": 1.0}}}]}], "note_on_the_runs": "A run of rough relaxations has up to four, with the time of all and the steps of the longest.", "run_times": ["rough r²SCAN relaxations of a search, in our DFT code, 17 runs (180 atoms): 571 to 3,421 s each on 4 vCPUs (AMD EPYC, Intel Xeon).", "rough r²SCAN bands, with their saddles and descents, in our DFT code, 17 runs (180 atoms): 77 to 1,749 s each on 8 vCPUs (AMD EPYC).", "rough r²SCAN bands, with their saddles and descents, in our DFT code, 26 runs (180 atoms): 724 to 4,160 s each on 4 vCPUs (AMD EPYC, Intel Xeon).", "r²SCAN saddle search and single point, in our DFT code, 3 runs (180 atoms): 391 to 1,255 s each on 8 vCPUs (Intel Xeon).", "single points in HSE06, DD-PBE0, HISS, with the search for lower states, in our DFT code, 6 runs (180 atoms): 44 to 72 s each on one H100.", "HSE06 saddle search and single point, in our DFT code, 3 runs (180 atoms): 34 to 41 s each on one H100.", "r²SCAN relaxation and single point, in our DFT code, 3 runs (180 atoms): 354 to 713 s each on 8 vCPUs (Intel Xeon).", "HSE06 relaxation and single point, in our DFT code, 3 runs (180 atoms): 24 to 34 s each on one H100.", "the whole cell's rough r²SCAN force constants, by finite differences, in our DFT code, 4 runs (180 atoms): 211 to 241 s each on one H100."]}